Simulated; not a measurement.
{"material": "Pm-3m ThRh₃(100) on P4₂/mnm GeO₂(100)", "family": "metals on semiconductors and insulators", "design": {"substrate": "GeO2", "film": "ThRh3", "fit": 1}, "method": "One abrupt interface between two stoichiometric slabs in vacuum, at 0 K, with the film strained to the substrate. Indices are on the axes of each space group's standard setting. Each crystal was relaxed beforehand in r²SCAN+rVV10 in VASP. The learned potential PET-MAD ranked its faces and endings, and with D3 chose the arrangement, and but for magnetic metals and some other magnets set the film's thinning and inner displacements and each slab's far face, which DFT holds as they are. r²SCAN+rVV10 in our DFT code (PAW, 480 eV, dipole correction) relaxed up to 6 Å on each side of the interface, and the same atoms of each slab alone, for up to three pairs of endings. The values are those of the pair with the highest work of separation less the cost of its two cuts, which is the potential's less what the bare slabs gain in DFT. Band edges are those of the unstrained bulk crystals in HSE06, plus any spin–orbit shift from r²SCAN in VASP, lined up by the atoms' potentials in each slab's middle, and followed to the interface along any field there.", "check_against_measurements": {"summary": "The barriers were compared with published measurements on 249 pairs, whatever face was measured and with a pair's two barriers related by its measured gap, and were 0.45 eV off for electrons and 0.53 for holes (root mean square), with the largest misses on wide gaps. Their differences between two substrates under one metal beat predicting none, though for electrons only narrowly without the gaps of over 5 eV, but those between two metals on one substrate didn't: they were 0.44 eV off against 0.38, though 70% of those measured at 0.2 eV or more had the right sign. The works were compared with those of 62 pairs, mostly from liquid drops on ceramics or glass and then raised by 28% (the median by which the solid metals' calculated surface energies exceed their liquids' measured surface tensions), and were 0.76 J/m² too high on average, most of all on nitrides, SiC and diamond, and their differences were worse than predicting none (1.04 against 0.54 J/m²). The dipole is unchecked. Where two metals' barriers were calculated to differ by 0.65 eV or more, the measured difference was typically a third of that, so a ranking of metals is the calculation's, and may not hold in real contacts. The 25 electron barriers that were calculated at 0.6 eV or less, with 1.5 eV or more for holes, were 0.5 eV too low on average. About a fifth of the library was added after this comparison: most of its magnets, ordered alloys and semimetals, every crystal of over 24 atoms, and those with Pr, Nd or a noble gas. Eleven electron barriers with those metals, seven of them Cr's, were then 0.77 eV off, or 0.43 without Cr on BN, which was 2.2 eV too low. Three more were stopped unfinished.", "properties": {"electron barrier": {"bar": "missed, with an error in a change of substrate of 0.63 eV, against a bar of 0.40 and 1.31 for predicting no change", "least_change_taken_as_resolved": "0.65 eV"}, "hole barrier": {"bar": "missed, with an error in a change of substrate of 0.80 eV, against a bar of 0.40 and 1.71 for predicting no change", "least_change_taken_as_resolved": "0.8 eV"}}, "failed": {"a barrier's change between two metals on one substrate": "an error of 0.44 eV, against a bar of 0.40 and 0.38 for predicting no change", "work of separation": "an error in a change of 1.04 J/m², against a bar of 0.45 and 0.54 for predicting no change"}}, "known_limit": "Against measurements of liquid metals on crystals with a gap, this method's works of separation did worse than predicting no change. They are those of ideal, clean faces, and can be many times the measured ones, above all on diamond, SiC and nitrides.", "warnings": ["Nothing tests how far the two crystals would react in time, or whether this interface could be grown. Other faces, endings or oxygen contents can give very different values."], "caution": "Some of these results are doubtful; see the notes after them.", "substrate": {"formula": "GeO2", "space_group": "P4_2/mnm", "lattice_lengths_A": [4.4, 4.4, 2.875], "face": "(100)", "cells_in_the_ending": 1, "outer_planes_before_relaxing": "O, Ge at 0.9 Å, O at 1.7 Å, O at 2.2 Å", "on_the_relaxed_bare_face": "each element's outermost atom lies at a depth of 0.0 Å for O and 1.0 Å for Ge", "hse06_gap_eV": 3.75, "r2scan_rvv10_gap_without_spin_orbit_coupling_eV": 2.51, "spin_orbit_coupling_included": true, "bare_ionisation_energy_eV": 9.57, "bare_electron_affinity_eV": 5.82}, "film": {"formula": "ThRh3", "space_group": "Pm-3m", "lattice_lengths_A": [4.095, 4.095, 4.095], "face": "(100)", "cells_in_the_ending": 1, "outer_planes_before_relaxing": "ThRh, Rh₂ at 2.0 Å", "on_the_relaxed_bare_face": "each element's outermost atom lies at a depth of 0.0 Å for Th and 0.2 Å for Rh", "note": "The lattice lengths are the unstrained crystal's, and the bare levels the strained film's.", "bare_work_function_eV": 3.51}, "fit": "3 cells of ThRh₃(100) on 4 of GeO₂(100), with [011] along [001], in 50.6 Å² and 132 atoms; the film is strained by +1.3% and −0.7% in the plane and −0.2% along its normal", "values": {"electron_barrier_eV": 0.63, "hole_barrier_eV": 3.12, "work_of_separation_J_per_m2": 1.86, "shortest_distance_across_A": 2.11, "interface_dipole_eV": -2.94}, "standard_errors": {}, "definitions": {"electron_barrier_eV": "The substrate's conduction edge less the Fermi level.", "hole_barrier_eV": "The Fermi level less the substrate's valence edge.", "work_of_separation_J_per_m2": "The energy to part the interface into two relaxed slabs, with the film still strained.", "shortest_distance_across_A": "The shortest distance between an atom of the substrate and one of the film.", "interface_dipole_eV": "How far joining raises the film's levels against the substrate's, from where a common vacuum level puts them."}, "search": ["the learned potential PET-MAD, with D3's dispersion, relaxed 32 placings of 2 pairs of endings, and has a work of separation of 1.75 J/m² for this one", "GeO₂ ends, before relaxing and in one cell of its face, in O, Ge at 0.9 Å, O at 1.7 Å, O at 2.2 Å", "ThRh₃ ends, before relaxing and in one cell of its face, in ThRh, Rh₂ at 2.0 Å"], "other_endings": ["in the same DFT with ThRh₃ ending in Rh₂, ThRh at 2.0 Å, which ranks 0.48 J/m² behind: electron barrier 0.75 eV, hole barrier 3.00 eV, dipole −1.74 eV and work of separation 1.36 J/m², with a bare work function of 4.83 eV for ThRh₃ and Rh–O nearest across (its joined cell's furthest atom, of Ge, moved 0.75 Å)"], "bonding": "shortest distance across 2.11 Å (Rh–O, the film's atom first); contacts within 1.17 times their covalent radii and 0.7 Å of both atoms' shortest: Rh–O 4.0 per nm² at 2.11–2.36 Å, Th–O 9.9 per nm² at 2.31–2.62 Å, Rh–Ge 4.0 per nm² at 2.52–2.62 Å", "structure": {"cell_A": [[-5.751, 0.0, 0.0], [-2.875, -8.799, 0.0], [0.0, 0.0, 43.2]], "symbols": "O Ge O O Ge O O Ge O O Ge O O Ge O O Ge O O Ge O O Ge O O Ge O O Ge O O Ge O O Ge O O Ge O O Ge O O Ge O O Ge O O Ge O O Ge O O Ge O O Ge O O Ge O O Ge O O Ge O O Ge O O Ge O O Ge O O Ge O O Ge O O Ge O O Ge O O Ge O O Ge O Rh Rh Th Rh Rh Rh Th Rh Rh Rh Th Rh Rh Rh Th Rh Rh Rh Th Rh Rh Rh Th Rh Rh Rh Th Rh Rh Rh Th Rh Rh Rh Th Rh", "substrate_atoms": 96, "positions_from_the_learned_potential_A": [[-5.75, -2.8, 6.92], [-4.31, -2.27, 7.9], [-5.75, -1.2, 8.67], [-4.31, -3.48, 9.28], [-5.75, -4.4, 10.09], [-4.31, -0.85, 10.94], [-5.75, -3.05, 11.45], [-4.31, -2.2, 12.3], [-5.75, -1.34, 13.15], [-4.31, -3.54, 13.64], [-5.75, -4.4, 14.5], [-4.31, -0.86, 15.35], [-5.75, -3.06, 15.84], [-4.31, -2.2, 16.7], [-5.75, -1.34, 17.55], [-4.31, -3.54, 18.04], [-5.75, -4.4, 18.9], [-4.33, -0.86, 19.74], [-5.73, -3.07, 20.35], [-4.23, -2.13, 21.09], [-5.75, -1.33, 21.99], [-4.23, -3.26, 22.66], [-5.61, -3.5, 23.89], [-4.3, -0.57, 24.28], [-2.88, -2.8, 6.92], [-1.44, -2.27, 7.9], [-2.88, -1.2, 8.67], [-1.44, -3.48, 9.28], [-2.88, -4.4, 10.09], [-1.44, -0.85, 10.94], [-2.88, -3.05, 11.45], [-1.44, -2.2, 12.3], [-2.88, -1.34, 13.15], [-1.44, -3.54, 13.64], [-2.88, -4.4, 14.5], [-1.44, -0.86, 15.35], [-2.88, -3.06, 15.84], [-1.44, -2.2, 16.7], [-2.88, -1.34, 17.55], [-1.44, -3.54, 18.04], [-2.88, -4.4, 18.9], [-1.41, -0.88, 19.73], [-2.86, -3.15, 20.3], [-1.46, -2.18, 21.1], [-2.82, -1.3, 21.89], [-1.4, -3.45, 22.73], [-2.96, -4.44, 23.22], [-1.09, -0.61, 24.67], [-5.75, -7.2, 6.92], [-4.31, -6.67, 7.9], [-5.75, -5.6, 8.67], [-4.31, -7.88, 9.28], [-5.75, -8.8, 10.09], [-4.31, -5.25, 10.94], [-5.75, -7.45, 11.45], [-4.31, -6.6, 12.3], [-5.75, -5.74, 13.15], [-4.31, -7.94, 13.64], [-2.88, 0.0, 14.5], [-4.31, -5.26, 15.35], [-5.75, -7.46, 15.84], [-4.31, -6.6, 16.7], [-5.75, -5.74, 17.55], [-4.31, -7.94, 18.04], [-2.88, 0.0, 18.9], [-4.32, -5.27, 19.74], [-5.77, -7.54, 20.27], [-4.39, -6.58, 21.11], [-5.78, -5.79, 21.94], [-4.33, -7.84, 22.68], [-5.86, -7.95, 23.84], [-4.59, -5.11, 24.11], [-2.88, -7.2, 6.92], [-7.19, -6.67, 7.9], [-2.88, -5.6, 8.67], [-7.19, -7.88, 9.28], [-2.88, -8.8, 10.09], [-7.19, -5.25, 10.94], [-2.88, -7.45, 11.45], [-7.19, -6.6, 12.3], [-2.88, -5.74, 13.15], [-7.19, -7.94, 13.64], [0.0, 0.0, 14.5], [-7.19, -5.26, 15.35], [-2.88, -7.46, 15.84], [-7.19, -6.6, 16.7], [-2.88, -5.74, 17.55], [-7.19, -7.94, 18.04], [0.0, 0.0, 18.9], [-7.19, -5.27, 19.74], [-2.9, -7.47, 20.36], [-7.16, -6.56, 21.08], [-2.91, -5.66, 21.96], [-7.3, -7.7, 22.63], [-0.03, -0.07, 23.21], [-2.18, -4.47, 24.84], [-3.73, -7.04, 36.28], [-0.85, -1.17, 36.28], [-8.04, -8.5, 34.43], [-5.17, -8.5, 34.35], [-3.73, -7.03, 32.35], [-0.85, -1.17, 32.35], [-8.03, -8.51, 30.36], [-5.17, -8.52, 30.35], [-3.73, -7.05, 28.4], [-0.9, -1.16, 28.23], [-8.05, -8.56, 26.34], [-5.18, -8.29, 26.3], [-3.73, -1.17, 36.28], [-3.72, -4.1, 36.28], [-2.29, -2.63, 34.43], [-5.17, -2.63, 34.35], [-3.73, -1.17, 32.35], [-3.73, -4.1, 32.35], [-2.29, -2.62, 30.33], [-5.17, -2.62, 30.3], [-3.72, -1.21, 28.2], [-3.71, -4.03, 28.29], [-2.24, -2.48, 26.04], [-5.19, -2.74, 26.26], [-6.61, -4.11, 36.28], [-6.6, -7.03, 36.28], [-5.16, -5.56, 34.43], [-2.29, -5.56, 34.35], [-6.61, -4.1, 32.35], [-6.6, -7.03, 32.35], [-5.16, -5.55, 30.35], [-2.28, -5.54, 30.33], [-6.63, -4.04, 28.29], [-6.57, -7.06, 28.34], [-5.13, -5.53, 26.28], [-2.31, -5.67, 26.59]], "relaxed_positions_A": [[-5.75, -2.8, 6.92], [-4.31, -2.27, 7.9], [-5.75, -1.2, 8.67], [-4.31, -3.48, 9.28], [-5.75, -4.4, 10.09], [-4.31, -0.85, 10.94], [-5.75, -3.05, 11.45], [-4.31, -2.2, 12.3], [-5.75, -1.34, 13.15], [-4.31, -3.54, 13.64], [-5.75, -4.4, 14.5], [-4.31, -0.86, 15.35], [-5.75, -3.06, 15.84], [-4.31, -2.2, 16.7], [-5.75, -1.34, 17.55], [-4.31, -3.54, 18.04], [-5.75, -4.4, 18.9], [-4.32, -0.87, 19.73], [-5.72, -3.08, 20.33], [-4.23, -2.14, 21.09], [-5.74, -1.33, 21.97], [-4.23, -3.27, 22.63], [-5.61, -3.49, 23.87], [-4.27, -0.56, 24.25], [-2.88, -2.8, 6.92], [-1.44, -2.27, 7.9], [-2.88, -1.2, 8.67], [-1.44, -3.48, 9.28], [-2.88, -4.4, 10.09], [-1.44, -0.85, 10.94], [-2.88, -3.05, 11.45], [-1.44, -2.2, 12.3], [-2.88, -1.34, 13.15], [-1.44, -3.54, 13.64], [-2.88, -4.4, 14.5], [-1.44, -0.86, 15.35], [-2.88, -3.06, 15.84], [-1.44, -2.2, 16.7], [-2.88, -1.34, 17.55], [-1.44, -3.54, 18.04], [-2.88, -4.4, 18.9], [-1.42, -0.88, 19.72], [-2.86, -3.15, 20.28], [-1.45, -2.2, 21.11], [-2.82, -1.3, 21.88], [-1.4, -3.45, 22.69], [-2.97, -4.46, 23.22], [-1.09, -0.57, 24.61], [-5.75, -7.2, 6.92], [-4.31, -6.67, 7.9], [-5.75, -5.6, 8.67], [-4.31, -7.88, 9.28], [-5.75, -8.8, 10.09], [-4.31, -5.25, 10.94], [-5.75, -7.45, 11.45], [-4.31, -6.6, 12.3], [-5.75, -5.74, 13.15], [-4.31, -7.94, 13.64], [-2.88, 0.0, 14.5], [-4.31, -5.26, 15.35], [-5.75, -7.46, 15.84], [-4.31, -6.6, 16.7], [-5.75, -5.74, 17.55], [-4.31, -7.94, 18.04], [-2.88, 0.0, 18.9], [-4.32, -5.28, 19.73], [-5.76, -7.53, 20.25], [-4.38, -6.59, 21.11], [-5.77, -5.77, 21.92], [-4.32, -7.84, 22.64], [-5.85, -7.95, 23.84], [-4.57, -5.09, 24.12], [-2.88, -7.2, 6.92], [-7.19, -6.67, 7.9], [-2.88, -5.6, 8.67], [-7.19, -7.88, 9.28], [-2.88, -8.8, 10.09], [-7.19, -5.25, 10.94], [-2.88, -7.45, 11.45], [-7.19, -6.6, 12.3], [-2.88, -5.74, 13.15], [-7.19, -7.94, 13.64], [0.0, 0.0, 14.5], [-7.19, -5.26, 15.35], [-2.88, -7.46, 15.84], [-7.19, -6.6, 16.7], [-2.88, -5.74, 17.55], [-7.19, -7.94, 18.04], [0.0, 0.0, 18.9], [-7.19, -5.27, 19.72], [-2.89, -7.47, 20.33], [-7.16, -6.56, 21.08], [-2.9, -5.66, 21.93], [-7.29, -7.69, 22.61], [-0.01, -0.06, 23.19], [-2.1, -4.55, 24.79], [-3.78, -7.02, 36.29], [-0.9, -1.14, 36.29], [-8.09, -8.47, 34.44], [-5.22, -8.47, 34.37], [-3.78, -7.01, 32.37], [-0.9, -1.14, 32.37], [-8.09, -8.51, 30.34], [-5.21, -8.46, 30.37], [-3.78, -7.01, 28.38], [-0.97, -1.17, 28.25], [-8.08, -8.55, 26.34], [-5.2, -8.33, 26.34], [-3.78, -1.15, 36.29], [-3.77, -4.08, 36.29], [-2.34, -2.61, 34.44], [-5.22, -2.61, 34.37], [-3.78, -1.15, 32.37], [-3.78, -4.08, 32.37], [-2.35, -2.61, 30.34], [-5.23, -2.62, 30.35], [-3.77, -1.21, 28.23], [-3.78, -3.98, 28.27], [-2.29, -2.44, 25.99], [-5.23, -2.71, 26.24], [-6.66, -4.08, 36.29], [-6.65, -7.01, 36.29], [-5.21, -5.54, 34.44], [-2.34, -5.54, 34.37], [-6.65, -4.08, 32.37], [-6.65, -7.01, 32.37], [-5.22, -5.52, 30.33], [-2.33, -5.55, 30.35], [-6.68, -3.99, 28.29], [-6.62, -7.05, 28.34], [-5.2, -5.54, 26.29], [-2.35, -5.61, 26.6]], "largest_force_eV_per_A": 0.064}, "notes_on_the_results": {"warnings": ["The crystals have begun to react or mix, and the values include that. These atoms have lost at least half of their shortest bonds to their own crystal, and are bonded to the other: 2 O of GeO₂ (from Ge to Rh)."]}, "run_times": ["structure search with the learned potential PET-MAD and D3 (132 atoms): 381 s on 16 vCPUs (AMD EPYC).", "r²SCAN+rVV10 potentials and edges of a bulk crystal in our DFT code (6 atoms): 4 s on 16 vCPUs (AMD EPYC).", "HSE06 band edges of a bulk crystal in our DFT code (6 atoms): 5 s on 16 vCPUs (AMD EPYC).", "r²SCAN+rVV10 relaxation of a slab in our DFT code, 5 runs (36 to 132 atoms): 58 to 1,139 s each on 16 vCPUs (Intel Xeon).", "r²SCAN+rVV10 single point of a slab in our DFT code, 5 runs (36 to 132 atoms): 62 to 445 s each on 16 vCPUs (Intel Xeon)."]}